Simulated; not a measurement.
{"series": "The ideal strength of bcc W in shear on (1 1 2) along [-1 -1 1], by pressure", "what_changes": "the hydrostatic pressure", "about": "These values are gathered from the members' own records, and the series may have further members that aren't given here. A pair of members is compared in the methods that have both. The methods disagree on it if two put it in opposite orders, each by more than any stated margin, and it's otherwise too close to tell if one is within that margin. Signs are counted likewise. A percentage is null where the mean size is within the margin. Agreement between methods doesn't show that they're right.", "quantities": [{"quantity": "the peak stress, in GPa", "methods_and_checks": [{"for": ["-2 GPa", "4 GPa", "8 GPa"], "about": "The ideal strength is the first peak of the true stress against the engineering strain, along a path that keeps the cell's periodicity and the symmetry that the load leaves. It is an upper bound for a crystal with no defects, and real ones usually fail far below it. Each functional followed its own path in VASP 6.6.1 (a patched build). Values of this sort haven't been checked against measurements."}, {"for": ["0 GPa"], "about": "The ideal strength is the first peak of the true stress against the engineering strain, along a path that keeps the cell's periodicity and the symmetry that the load leaves. It is an upper bound for a crystal with no defects, and real ones usually fail far below it. Each functional followed its own path in VASP 6.6.1 (a patched build). On the cases calculated so far, the main method missed its check against published measurements, most of them taken from abstracts or at second hand: a crystal's lowest limit in shear differed from the stress at an indenter's first pop-in by 38% (1.9 GPa) at the median of 22 crystals, and was the higher in 12, and the order was right in 83% of the pairs whose measurements differ by over 30%."}], "members": [{"member": "-2 GPa", "r2SCAN": 18.6, "PBEsol": 18.0, "RPBE": 16.4}, {"member": "0 GPa", "r2SCAN": 19.0, "PBEsol": 18.3, "RPBE": 16.7}, {"member": "4 GPa", "r2SCAN": 19.6, "PBEsol": 18.9, "RPBE": 17.4}, {"member": "8 GPa", "r2SCAN": 20.2, "PBEsol": 19.5, "RPBE": 18.0}], "agreement": {"margin": 0.2, "all methods": {"on_each_member's_sign": {"agree": 4, "disagree": 0}, "on_each_pair's_order": {"agree": 6, "disagree": 0}}, "PBEsol against r2SCAN": {"on_each_member's_sign": {"agree": 4, "disagree": 0}, "on_each_pair's_order": {"agree": 6, "disagree": 0}, "mean_difference": -0.675, "mean_absolute_difference_as_percent_of_the_mean_size": 3.5, "mean_absolute_difference_in_changes_between_members_as_percent_of_their_mean_size": 5.6}, "RPBE against r2SCAN": {"on_each_member's_sign": {"agree": 4, "disagree": 0}, "on_each_pair's_order": {"agree": 6, "disagree": 0}, "mean_difference": -2.23, "mean_absolute_difference_as_percent_of_the_mean_size": 11.5, "mean_absolute_difference_in_changes_between_members_as_percent_of_their_mean_size": 5.6}}}, {"quantity": "the strain at the peak, in per cent", "methods_and_checks": [{"for": ["-2 GPa", "4 GPa", "8 GPa"], "about": "The ideal strength is the first peak of the true stress against the engineering strain, along a path that keeps the cell's periodicity and the symmetry that the load leaves. It is an upper bound for a crystal with no defects, and real ones usually fail far below it. Each functional followed its own path in VASP 6.6.1 (a patched build). Values of this sort haven't been checked against measurements."}, {"for": ["0 GPa"], "about": "The ideal strength is the first peak of the true stress against the engineering strain, along a path that keeps the cell's periodicity and the symmetry that the load leaves. It is an upper bound for a crystal with no defects, and real ones usually fail far below it. Each functional followed its own path in VASP 6.6.1 (a patched build). On the cases calculated so far, the main method missed its check against published measurements, most of them taken from abstracts or at second hand: a crystal's lowest limit in shear differed from the stress at an indenter's first pop-in by 38% (1.9 GPa) at the median of 22 crystals, and was the higher in 12, and the order was right in 83% of the pairs whose measurements differ by over 30%."}], "members": [{"member": "-2 GPa", "r2SCAN": 17.5, "PBEsol": 17.5, "RPBE": 17.5}, {"member": "0 GPa", "r2SCAN": 17.5, "PBEsol": 17.5, "RPBE": 17.5}, {"member": "4 GPa", "r2SCAN": 17.5, "PBEsol": 17.5, "RPBE": 17.5}, {"member": "8 GPa", "r2SCAN": 17.5, "PBEsol": 17.5, "RPBE": 17.5}], "agreement": {"margin": 2.0, "all methods": {"on_each_member's_sign": {"agree": 4, "disagree": 0}, "on_each_pair's_order": {"agree": 0, "disagree": 0, "too_close_to_tell": 6}}, "PBEsol against r2SCAN": {"on_each_member's_sign": {"agree": 4, "disagree": 0}, "on_each_pair's_order": {"agree": 0, "disagree": 0, "too_close_to_tell": 6}, "mean_difference": 0.0, "mean_absolute_difference_as_percent_of_the_mean_size": 0.0, "mean_absolute_difference_in_changes_between_members_as_percent_of_their_mean_size": null}, "RPBE against r2SCAN": {"on_each_member's_sign": {"agree": 4, "disagree": 0}, "on_each_pair's_order": {"agree": 0, "disagree": 0, "too_close_to_tell": 6}, "mean_difference": 0.0, "mean_absolute_difference_as_percent_of_the_mean_size": 0.0, "mean_absolute_difference_in_changes_between_members_as_percent_of_their_mean_size": null}}}]}